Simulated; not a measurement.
{"property": "nucleation of a metal on a surface: a small cluster, flat against heaped", "metal": "Ru", "atoms": 4, "substrate": "TiN(111), with a full layer of NH in the places of the next N", "series": ["Ru clusters on TiN(111), with a full layer of NH in the places of the next N, by the number of atoms", "Clusters of 4 atoms on TiN(111), with a full layer of NH in the places of the next N, by the metal", "Clusters of 4 Ru atoms, by the substrate"], "slab": "The slab was cut from the bulk crystal, with 7 atomic layers, of which 4 are Ti. The lowest 3 are held at the bulk's places. A held layer of O covers its back. Its cell has 120 atoms. The full, ordered layer is an idealised ending.", "method": "Plane-wave PAW DFT, with a dipole correction, a 3×3 k-mesh and 0.15 eV of Gaussian smearing, from which the energies are extrapolated to none. r²SCAN+rVV10 (cutoff 570 eV) chose the structures. RPBE (510 eV) and PBEsol (510 eV) relaxed those again wherever they give a value, with no wider search. All are on r²SCAN+rVV10's lattice. In the DFT code each final energy had a search for lower electronic states with collinear spins, which doesn't try every magnetic order. There is no spin–orbit, zero-point or thermal term, and no vibrations were calculated. The free atom is in each method's lowest state, which needn't be the real atom's.", "search": "The learned potentials PET-MAD-S v1.6.0 and PET-OMat-S v1.0.0 (with D3) and a third one relaxed 522 random, grown and altered starts, some of them as deep as the lone adatom, and any that split or came within 4.3 Å of its periodic image was dropped. r²SCAN+rVV10 at 450 eV on a 2×2 k-mesh shifted off Γ began to relax 34 of their low structures, and went on with 10, of which 5 had the full settings. A potential also chose some of the relaxations' steps, but every structure here ends on DFT's own forces (at most 0.06 eV/Å, or 0.08 in the other relaxed methods). RPBE's values for the flat cluster of 3 are from another structure, which another search had chosen, and which is 0.11 eV lower in that method.", "definitions": "A cluster is heaped if an atom sits on top of others, or stands over 1.2 Å above one and clearly further from the slab, so an upright one counts. Any other is called flat, and can be tilted, puckered or even three-dimensional. Either may be a saddle. One under which a bond of the slab has parted counts apart, as reacted. Reactions, alloying and defects weren't searched for. But for their difference, the energies are of the lower of flat and heaped, and a positive binding is a gain.", "known_errors": "This method missed our own marks against measurements. In r²SCAN+rVV10, dimers' binding on metals had a median error of 47% (0.09 eV; always guessing the measured median gives 34%), too strong in 6 of 14, with the right sign in 10 of 11 changes over 0.1 eV. Lone atoms' binding, nearly all on metals, had a median error of 26% (0.53 eV; always guessing the measured median gives 15%), too strong in 21 of 26, with the right sign in 48 of 62 changes over 0.1 eV. Whether the flat cluster of six is the lower gave the observed wetting in 50 of 59 pairs, and wrongly said 'wets' in 9 and 'does not wet' in 0, while guessing that metals alone are wetted gets 50. No nitride, silica or passivated face was among these. A search of twice the effort from another seed, on 25 random pairs of this sort, ended over 0.1 eV lower for 8 of 129 structures and as much higher for 1 (by at most 1.2 eV, or 11% of that one's binding against free atoms). It found 6 forms that the first hadn't, and missed 3. With a denser mesh (and a metal one layer thicker) or a wider sheet, the binding per atom of 12 clusters of four against free atoms moved by at most 0.09 eV (2%). Heaped less flat moved by at most 0.11 eV (10% of its mean size), but for one case whose new search missed the lowest heap, by 2.0 eV.", "doubts": ["Some of these results are doubtful; see the notes after them."], "note": "Its flat form's atoms differ in height by 0.9 Å, so that form isn't a level layer.", "energies_eV": {"heaped less flat, for the whole cluster (positive if flat is lower)": {"r²SCAN+rVV10": -2.19, "RPBE": -2.57, "PBEsol": -1.76}, "binding per atom, against lone adatoms": {"r²SCAN+rVV10": 0.62, "RPBE": 0.67, "PBEsol": 0.29}, "binding of the last atom, against a lone adatom": {"r²SCAN+rVV10": 1.72, "RPBE": 1.56}, "energy per atom over the bulk metal": {"r²SCAN+rVV10": 3.12, "RPBE": 2.83, "PBEsol": 3.03}, "binding per atom, against free atoms": {"r²SCAN+rVV10": 3.55, "RPBE": 3.14, "PBEsol": 4.74}, "binding against two clusters, of 2 and 2 atoms": {"r²SCAN+rVV10": 2.98, "RPBE": 2.79, "PBEsol": 3.39}}, "agreement_on_the_sign": {"heaped less flat, for the whole cluster (positive if flat is lower)": "all 3 methods agree", "binding per atom, against lone adatoms": "all 3 methods agree"}, "reacted_over_the_lowest_intact_in_r²SCAN+rVV10_eV": -4.01, "structures_in_r²SCAN+rVV10": {"surface_cell_ang": [[10.35, 0.0], [-5.17, 8.96]], "flat": {"shape": "three-dimensional", "raised_atoms": 0, "distances_between_neighbours_ang": [2.26, 2.27, 2.56], "each_atom's_nearest_in_the_slab_ang": ["N 1.96, N 2.00, N 2.12", "N 1.97, H 2.21", "N 1.99, N 2.06, H 2.28", "N 1.99"], "heights_over_the_clean_slab's_highest_atom_but_H_ang": [0.93, 1.78, 1.32, 1.87], "largest_move_of_a_slab_atom_but_H_ang": 0.28, "bader_charge_e": 0.91, "atoms'_Hirshfeld_moments_muB": [-0.8, 0.4, 0.7, 0.8], "moment_of_the_cell_muB": 0.9, "work_function_eV": 3.78, "binding_within_the_cluster_lifted_off_and_frozen_eV": 7.53, "binding_of_that_frozen_cluster_to_the_slab_eV": 4.47, "distance_to_its_periodic_image_ang": 5.7, "atoms_from_its_middle_ang": ["Ru 2.51 1.78 -0.54", "Ru -1.05 -0.04 0.31", "Ru -2.68 -1.53 -0.16", "Ru 1.22 -0.21 0.39"], "nearest_slab_atoms_ang": ["N 0.77 2.10 -1.38", "N -1.66 0.71 -1.41", "N 0.96 -1.19 -1.32", "N -1.57 -2.68 -1.35", "N 3.63 0.32 -1.33", "N -4.29 -1.07 -1.34", "N 3.56 3.45 -1.35", "H -2.35 1.29 -0.89", "H -1.10 -3.13 -0.56", "H 0.90 -2.11 -0.85", "H -4.91 -1.10 -0.52", "H 0.13 2.14 -0.57", "H 3.86 -0.21 -0.48", "Ti 1.74 0.39 -2.44", "H 3.86 3.90 -0.49", "Ti -3.36 -2.55 -2.50", "Ti 1.80 3.46 -2.49", "Ti 4.37 1.89 -2.45", "Ti -0.87 -0.98 -2.35", "H -4.31 -4.04 -0.43", "N 2.64 1.91 -3.72", "Ti -3.44 0.43 -2.56", "N -4.26 -4.03 -1.44", "H 3.47 -2.59 -0.48"]}, "heaped": {"shape": "three-dimensional", "raised_atoms": 2, "distances_between_neighbours_ang": [2.23, 2.57, 2.58, 2.58, 2.64, 2.64], "each_atom's_nearest_in_the_slab_ang": ["N 2.00, N 2.03, N 2.14", "N 2.00, N 2.03, N 2.14", "H 2.75, H 2.76", "H 2.50, N 2.81"], "heights_over_the_clean_slab's_highest_atom_but_H_ang": [1.06, 1.06, 2.94, 3.13], "largest_move_of_a_slab_atom_but_H_ang": 0.56, "bader_charge_e": 0.63, "atoms'_Hirshfeld_moments_muB": [-0.2, -0.2, 1.9, 2.2], "moment_of_the_cell_muB": 3.8, "work_function_eV": 3.43, "binding_within_the_cluster_lifted_off_and_frozen_eV": 9.96, "binding_of_that_frozen_cluster_to_the_slab_eV": 4.22, "distance_to_its_periodic_image_ang": 8.1, "atoms_from_its_middle_ang": ["Ru 1.09 -0.69 -0.99", "Ru -1.14 0.60 -0.99", "Ru 0.58 1.01 0.89", "Ru -0.53 -0.92 1.08"], "nearest_slab_atoms_ang": ["N -0.71 -1.22 -1.71", "N 2.18 0.73 -1.94", "N -0.46 2.25 -1.94", "N -3.08 0.64 -1.90", "N 2.10 -2.35 -1.90", "H -0.10 2.76 -1.13", "H 2.44 1.30 -1.13", "H -1.12 -1.95 -1.12", "H 2.35 -2.89 -1.08", "H -3.68 0.59 -1.08", "Ti 0.42 0.72 -3.14", "Ti -2.19 2.13 -3.01", "Ti 2.94 -0.83 -3.01", "Ti 0.38 -2.37 -3.15", "Ti -2.25 -0.86 -3.15", "N -1.34 0.67 -4.31", "N 1.25 -0.82 -4.31"]}, "reacted": {"shape": "planar", "distances_between_neighbours_ang": [2.72, 2.8, 2.8, 2.8, 2.99], "each_atom's_nearest_in_the_slab_ang": ["H 1.75, H 1.75, N 1.88, N 2.09, N 2.10", "H 1.87, N 1.89, N 2.00, N 2.03", "N 1.88, H 1.88, N 2.03, N 2.07", "N 2.03, N 2.04, N 2.07"], "heights_over_the_clean_slab's_highest_atom_but_H_ang": [1.01, 0.96, 0.95, 0.73], "slab_bonds_parted": {"H–N": 2}, "largest_move_of_a_slab_atom_but_H_ang": 0.82, "bader_charge_e": 1.98, "atoms'_Hirshfeld_moments_muB": [0.0, 0.0, 0.0, 0.0], "moment_of_the_cell_muB": 0.0, "work_function_eV": 3.46, "distance_to_its_periodic_image_ang": 5.7, "atoms_from_its_middle_ang": ["Ru -1.16 -2.05 0.10", "Ru -1.31 0.75 0.05", "Ru 1.30 -0.70 0.04", "Ru 1.18 2.00 -0.18"], "nearest_slab_atoms_ang": ["H -1.84 -0.74 1.04", "H 0.30 -1.93 1.05", "N -0.37 -0.63 -0.83", "N -3.10 0.75 -0.86", "N -0.74 2.66 -0.32", "N 2.74 0.69 -0.31", "N 2.26 -2.34 -0.77", "N 2.18 3.72 -0.76", "N -3.04 -2.29 -0.81", "N -0.41 -3.79 -0.80", "Ti 0.46 0.75 -2.14", "H -3.66 -2.16 -0.02", "H 2.48 -2.92 0.04", "Ti 0.40 3.70 -1.88", "H -0.02 -4.29 -0.01", "H 2.44 4.18 0.12", "Ti 3.06 2.17 -1.87", "H -1.11 3.31 0.37", "Ti -2.15 2.26 -1.89", "H 3.47 0.68 0.40", "Ti 3.08 -0.74 -1.87", "Ti -2.18 -0.72 -1.99", "Ti 0.50 -2.28 -1.99", "Ti -2.14 -3.76 -1.93", "N 1.32 2.23 -3.25", "N 1.33 -0.76 -3.21", "N -1.28 0.74 -3.22", "N -1.28 -2.26 -3.17"]}}, "lone_adatom": {"binding_against_the_free_atom_eV": {"r²SCAN+rVV10": 2.93, "RPBE": 2.47, "PBEsol": 4.45}, "in_r²SCAN+rVV10": {"each_atom's_nearest_in_the_slab_ang": ["N 2.00, N 2.00, N 2.00"], "heights_over_the_clean_slab's_highest_atom_but_H_ang": [0.86], "largest_move_of_a_slab_atom_but_H_ang": 0.21, "bader_charge_e": 0.42, "atoms'_Hirshfeld_moments_muB": [1.3], "moment_of_the_cell_muB": 1.8, "work_function_eV": 2.59}}, "free_atom's_unpaired_electrons": {"r²SCAN+rVV10": 4.0, "RPBE": 4.0, "PBEsol": 4.0}, "bulk_metal_cohesive_energy_eV": {"r²SCAN+rVV10": 6.67, "RPBE": 5.98, "PBEsol": 7.77}, "clean_slab_in_r²SCAN+rVV10": {"work_function_eV": 2.51}, "other_runs": "Those of the lone adatom, the clean slab and the other references are in this pair's record of two atoms, and each smaller cluster's in its own.", "notes_on_the_results": {"doubts": ["With 3 atoms a structure that is over 1 eV lower counts as reacted only because it stretches a bond by under 0.3 Å past our limit. So energies that use that size rest on that limit, and can jump between sizes or metals.", "The lone adatom is only metastable. A separate search found one that stretches or opens a bond of the surface, and is more strongly bound by 1.49 eV in r²SCAN+rVV10 (34% of its binding) and 0.59 eV in RPBE (19% of its binding).", "With 2, 3 and 4 Ru a reacted structure lies lower in r²SCAN+rVV10, so the intact ones that the energies use are only metastable."]}, "run_times": ["relaxations with a learned potential, and not DFT, 5 runs (124 atoms): 1 to 35 s each on one shared H100.", "search for a cluster's structures on the learned potential PET-MAD-S v1.6.0 (124 atoms): 570 s on 8 vCPUs (Intel Xeon).", "search for a cluster's structures on the learned potential PET-OMat-S v1.0.0 (124 atoms): 948 s on 8 vCPUs (AMD EPYC).", "r²SCAN+rVV10 points of a first look at a cluster, in the DFT code, 9 runs (124 atoms): 143 to 270 s each on 16 vCPUs (AMD EPYC, Intel Xeon).", "r²SCAN+rVV10 points of a first look at a cluster (first steps chosen on PET-MAD-S v1.6.0, corrected to them), in the DFT code, 9 runs (124 atoms): 147 to 1,126 s each on 16 vCPUs (AMD EPYC, Intel Xeon).", "r²SCAN+rVV10 points of a first look at a cluster (first steps chosen on PET-OMat-S v1.0.0, corrected to them), in the DFT code, 8 runs (124 atoms): 117 to 431 s each on 16 vCPUs (AMD EPYC, Intel Xeon).", "r²SCAN+rVV10 points that relax a cluster (first steps chosen on PET-MAD-S v1.6.0, corrected to them), in the DFT code, 3 runs (124 atoms): 177 to 1,955 s each on 16 vCPUs (AMD EPYC, Intel Xeon).", "r²SCAN+rVV10 points that relax a cluster (first steps chosen on PET-OMat-S v1.0.0, corrected to them), in the DFT code, 2 runs (124 atoms): 228 to 504 s each on 16 vCPUs (AMD EPYC).", "r²SCAN+rVV10 points that relax a cluster, with the search for lower states, in the DFT code, 2 runs (124 atoms): 1,018 to 2,118 s each on 32 vCPUs (AMD EPYC).", "r²SCAN+rVV10 points that relax a cluster, with the search for lower states (first steps chosen on PET-MAD-S v1.6.0, corrected to them), in the DFT code, 2 runs (124 atoms): 442 to 678 s each on 32 vCPUs (AMD EPYC).", "search for a cluster's structures at the lone adatom's depth, on the learned potential PET-MAD-S v1.6.0, 3 runs (124 atoms): 136 to 268 s each on 16 vCPUs (AMD EPYC, Intel Xeon).", "search for a cluster's structures at the lone adatom's depth, on the learned potential PET-OMat-S v1.0.0, 3 runs (124 atoms): 116 to 186 s each on 16 vCPUs (AMD EPYC, Intel Xeon).", "r²SCAN+rVV10 points of a first look at a cluster (first steps chosen on PET-MAD-S v1.6.0, corrected to them), in the DFT code, 2 runs (124 atoms): 27 to 55 s each on one H100.", "r²SCAN+rVV10 points of a first look at a cluster (first steps chosen on PET-OMat-S v1.0.0, corrected to them), in the DFT code, 4 runs (124 atoms): 23 to 34 s each on one H100.", "r²SCAN+rVV10 points that relax a cluster, with the search for lower states (first steps chosen on PET-OMat-S v1.0.0, corrected to them), in the DFT code (124 atoms): 66 s on one H100.", "RPBE points that relax a cluster, with the search for lower states, in the DFT code, 2 runs (124 atoms): 366 to 1,233 s each on 32 vCPUs (AMD EPYC).", "PBEsol points that relax a cluster, with the search for lower states, in the DFT code, 2 runs (124 atoms): 329 to 849 s each on 32 vCPUs (AMD EPYC).", "r²SCAN+rVV10 single points of a cluster lifted off its slab, with the search for lower states, in the DFT code, 2 runs (4 atoms): 278 to 2,096 s each on 8 vCPUs (AMD EPYC, Intel Xeon)."]}